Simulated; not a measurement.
{"material": "Mg2Ni3Si", "structure_type": "space group R-3m", "space_group": "R-3m (166)", "method": "Plane-wave PAW DFT, on a perfect, fully ordered crystal. r²SCAN, PBEsol and RPBE each relaxed it at 0 K within its space group, and searched its primitive cell for a lower electronic or magnetic state. Each keeps its own lattice. The main method is r²SCAN, whose lattice and moments any further method takes, with no such search. Spin–orbit coupling is left out unless it's named. The values are thermal means at 295 K over the interpolated bands' Fermi surface, of both spins. ρλ is the resistivity times the mean free path if every state has the same path, and at equal specularity and reflection a lower one usually means that walls and grain boundaries cost less. Its mean is that of the mean conductivity. The ballistic conductance is per area of the named plane. Sheets are counted in the double-zone scheme where the space group sticks bands together. A separate HSE06 run did search for a lower state, and the doubts give its result. These values have no lab check of their own.", "conventional_cell_by_method": {"r²SCAN": {"a_A": 4.9487, "c_A": 10.9702}, "PBEsol": {"a_A": 4.9417, "c_A": 10.9522}, "RPBE": {"a_A": 5.0534, "c_A": 11.1571}}, "primitive_cell_in_r²SCAN": {"vectors_A": [[2.4744, 1.4286, 3.6567], [-2.4744, 1.4286, 3.6567], [0.0, -2.8572, 3.6567]], "fractional_sites": [["Mg", 0.3746, 0.3746, 0.3746], ["Mg", 0.6254, 0.6254, 0.6254], ["Ni", 0.0, 0.0, 0.5], ["Ni", 0.5, 0.0, 0.0], ["Ni", 0.0, 0.5, 0.0], ["Si", 0.0, 0.0, 0.0]]}, "doubts": ["Some of these results are doubtful; see the notes after them."], "by_method": {"r²SCAN": {"rho_lambda_1e-16_ohm_m2": {"along a": 27.8, "along c": 8.89, "mean": 16.3}, "ballistic_conductance_1e15_S_m2": {"(0001)": 0.677, "(10-10)": 0.343, "(11-20)": 0.336, "(10-11)": 0.361, "mean over all planes": 0.461}, "area_of_both_spins_per_A2": 18.8, "mean_speed_1e5_m_s": 4.68, "states_per_eV_and_atom": 0.388}, "PBEsol": {"rho_lambda_1e-16_ohm_m2": {"along a": 29.1, "along c": 9.08, "mean": 16.8}, "ballistic_conductance_1e15_S_m2": {"(0001)": 0.663, "(10-10)": 0.33, "(11-20)": 0.323, "(10-11)": 0.35, "mean over all planes": 0.447}, "area_of_both_spins_per_A2": 18.2, "mean_speed_1e5_m_s": 4.31, "states_per_eV_and_atom": 0.41}, "RPBE": {"rho_lambda_1e-16_ohm_m2": {"along a": 29.9, "along c": 9.32, "mean": 17.2}, "ballistic_conductance_1e15_S_m2": {"(0001)": 0.647, "(10-10)": 0.322, "(11-20)": 0.316, "(10-11)": 0.342, "mean over all planes": 0.436}, "area_of_both_spins_per_A2": 17.8, "mean_speed_1e5_m_s": 4.27, "states_per_eV_and_atom": 0.427}, "r²SCAN with spin–orbit coupling": {"rho_lambda_1e-16_ohm_m2": {"along a": 28.2, "along c": 9.08, "mean": 16.6}, "ballistic_conductance_1e15_S_m2": {"(0001)": 0.664, "(10-10)": 0.338, "(11-20)": 0.331, "(10-11)": 0.355, "mean over all planes": 0.453}, "area_of_both_spins_per_A2": 18.5, "mean_speed_1e5_m_s": 4.55, "states_per_eV_and_atom": 0.39}, "LAK": {"rho_lambda_1e-16_ohm_m2": {"along a": 27.5, "along c": 8.75, "mean": 16.0}, "ballistic_conductance_1e15_S_m2": {"(0001)": 0.686, "(10-10)": 0.347, "(11-20)": 0.339, "(10-11)": 0.365, "mean over all planes": 0.468}, "area_of_both_spins_per_A2": 19.1, "mean_speed_1e5_m_s": 4.82, "states_per_eV_and_atom": 0.368}, "TASK": {"rho_lambda_1e-16_ohm_m2": {"along a": 27.8, "along c": 9.23, "mean": 16.6}, "ballistic_conductance_1e15_S_m2": {"(0001)": 0.656, "(10-10)": 0.339, "(11-20)": 0.332, "(10-11)": 0.356, "mean over all planes": 0.451}, "area_of_both_spins_per_A2": 18.4, "mean_speed_1e5_m_s": 4.78, "states_per_eV_and_atom": 0.376}, "HSE06": {"rho_lambda_1e-16_ohm_m2": {"along a": 29.0, "along c": 8.8, "mean": 16.4}, "ballistic_conductance_1e15_S_m2": {"(0001)": 0.687, "(10-10)": 0.335, "(11-20)": 0.333, "(10-11)": 0.355, "mean over all planes": 0.457}, "area_of_both_spins_per_A2": 18.6, "mean_speed_1e5_m_s": 7.4, "states_per_eV_and_atom": 0.256}}, "mean_rho_lambda": {"range_across_methods_as_percent_of_their_mean": 7.1, "over_copper's_in_the_same_functional": {"r²SCAN": 2.47, "PBEsol": 2.57, "RPBE": 2.49, "r²SCAN with spin–orbit coupling": 2.52, "LAK": 2.43, "TASK": 2.53, "HSE06": 2.49}}, "sheets_in_r²SCAN_at_0_K_with_at_least_1_percent_of_the_area": [{"copies": 1, "form": "open", "percent_of_the_area": 47.0, "mean_speed_1e5_m_s": 3.87}, {"copies": 3, "form": "closed, around electrons", "percent_of_the_area": 51.0, "mean_speed_1e5_m_s": 5.47}, {"copies": 6, "form": "closed, around holes", "percent_of_the_area": 1.6, "mean_speed_1e5_m_s": 2.54}], "percent_of_the_projected_states_within_0.1_eV_of_the_Fermi_level_in_r²SCAN": {"Mg s": 6, "Mg p": 3, "Ni s": 4, "Ni p": 6, "Ni d": 63, "Si s": 1, "Si p": 17}, "notes_on_the_results": {"doubts": ["In HSE06 the program warned of a possible lower state, with a gap or unpaired spins, though true metals can get that warning too. A search of the primitive cell found one 2.3 meV an atom lower, with moments of up to 0.13 µB. All other HSE06 values here are of the higher state. In HSE06 the lower one's mean ρλ is 15.9e-16 Ω m², or 0.971 times the higher one's. Hybrids tend to overstate metals' magnetism, and no finer mesh was tried, so the real crystal may have no such state."]}, "run_times": ["r²SCAN relaxation of the crystal, with a search for lower electronic states, in the DFT code (6 atoms): 97 s on 32 vCPUs (AMD EPYC 9755).", "PBEsol relaxation of the crystal, with a search for lower electronic states, in the DFT code (6 atoms): 76 s on 32 vCPUs (Intel Xeon).", "RPBE relaxation of the crystal, with a search for lower electronic states, in the DFT code (6 atoms): 42 s on 32 vCPUs (AMD EPYC).", "r²SCAN Fermi surface, in the DFT code (6 atoms): 35 s on 16 vCPUs (AMD EPYC 9755).", "PBEsol Fermi surface, in the DFT code (6 atoms): 22 s on 16 vCPUs (AMD EPYC 9755).", "RPBE Fermi surface, in the DFT code (6 atoms): 20 s on 16 vCPUs (AMD EPYC 9755).", "r²SCAN with spin–orbit coupling Fermi surface, in the DFT code (6 atoms): 60 s on 16 vCPUs (AMD EPYC 9755).", "LAK Fermi surface, in the DFT code (6 atoms): 31 s on 16 vCPUs (AMD EPYC 9755).", "TASK Fermi surface, in the DFT code (6 atoms): 15 s on 16 vCPUs (Intel Xeon 6975P-C).", "HSE06 Fermi surface, in the DFT code (6 atoms): 65 s on 16 vCPUs (AMD EPYC 9755).", "HSE06 Fermi surface after a search for lower electronic states, in the DFT code (6 atoms): 758 s on 16 vCPUs (Intel Xeon)."]}